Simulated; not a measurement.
{"formula": "La2Ag4Zn5", "space_group": "Fmmm", "property": "Bader charges", "method": {"name": "r²SCAN, with Bader's analysis of the density", "program": "our DFT code", "known_error": "In our tests on over 100 crystals, our DFT code's and VASP's mean charges of an element differed by 0.01 e in the median, and by about 0.3 e at most, in perchlorates, where our DFT code's match a calculation with all the electrons."}, "notes": ["Sites are numbered by element in the order of the structure's list, and are given only where an element's atoms differ by 0.05 e or more.", "A Bader charge is not an oxidation state: in a salt it's usually smaller, and in an alloy it also counts how the atoms share the space.", "Our own script averages the atoms' charges, and gives any maximum of the density on a bond between two like atoms of a non-metal or metalloid to those atoms.", "Electrons between the atoms, as in an electride, count as an atom's unless the density has a maximum there."], "values": {"mean_charges_e": {"La": 1.5, "Ag": -0.62, "Zn": -0.1}, "charges_of_unlike_sites_e": {"Zn1": -0.11, "Zn2": -0.14, "Zn3": -0.06}, "mean_basin_volumes_Å3": {"La": 23.8, "Ag": 21.6, "Zn": 17.8}}, "structure": {"cell": {"a": 5.566, "b": 9.438, "c": 16.974}, "sites": [["La", "8i", 0, 0, 0.3693], ["Ag", "16m", 0, 0.1578, 0.13], ["Zn", "4a", 0, 0, 0], ["Zn", "8e", 0.25, 0.25, 0], ["Zn", "8f", 0.25, 0.25, 0.25]], "relaxed_in": "r²SCAN", "starting_structure": "a guess, made by putting other elements into a known structure and scaling its cell"}, "ground_state": {"method": "r²SCAN", "program": "our DFT code", "energy_above_hull_meV_per_atom": 37, "magnetic_order": "none"}, "run_times": {"this_property": ["Our DFT code, r²SCAN single point with Bader charges (11 atoms, 405 k-points): 40 s on 4 vCPUs (AMD EPYC)."]}}